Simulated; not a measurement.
{"formula": "Ra2PtH4", "space_group": "I4/mmm", "property": "Bader charges", "method": {"name": "r²SCAN, with Bader's analysis of the density", "program": "our DFT code", "known_error": "In our tests on over 100 crystals, our DFT code's and VASP's mean charges of an element differed by 0.01 e in the median, and by about 0.3 e at most, in perchlorates, where our DFT code's match a calculation with all the electrons."}, "notes": ["Sites are numbered by element in the order of the structure's list, and are given only where an element's atoms differ by 0.05 e or more.", "A Bader charge is not an oxidation state: in a salt it's usually smaller, and in an alloy it also counts how the atoms share the space.", "Our own script averages the atoms' charges, and gives any maximum of the density on a bond between two like atoms of a non-metal or metalloid to those atoms.", "The values leave out spin–orbit coupling.", "The remaining notes are on the crystal's structure and ground state.", "Nearly all the compounds of Ra from which the hull is built are copies of like elements' compounds, so a missing competing phase is likelier than usual.", "The gap in r²SCAN is typically 20 to 30% too narrow, by our tests.", "With spin–orbit coupling a gap in r²SCAN is usually too narrow, so it needn't be nearer the real one than the gap without."], "values": {"mean_charges_e": {"Ra": 1.46, "Pt": -0.78, "H": -0.54}, "charges_of_unlike_sites_e": {"H1": -0.7, "H2": -0.37}, "mean_basin_volumes_Å3": {"Ra": 30.0, "Pt": 32.6, "H": 10.2}}, "structure": {"cell": {"a": 4.237, "c": 14.856}, "sites": [["Ra", "4e", 0, 0, 0.3628], ["Pt", "2a", 0, 0, 0], ["H", "4d", 0, 0.5, 0.25], ["H", "4e", 0, 0, 0.1114]], "relaxed_in": "r²SCAN", "starting_structure": "a guess, made by putting other elements into another crystal's structure, with its cell estimated from like compounds, by learned potentials and a fit to DFT's volumes"}, "ground_state": {"method": "r²SCAN", "program": "our DFT code", "energy_above_hull_meV_per_atom": 0, "magnetic_order": "none"}, "run_times": {"this_property": ["Our DFT code, r²SCAN single point with Bader charges (7 atoms, 400 k-points): 15 s on 4 vCPUs (Intel Xeon)."]}}